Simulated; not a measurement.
{"formula": "La2AuZn16", "space_group": "R3m", "property": "plasma frequency and Fermi velocity", "method": {"name": "r²SCAN", "program": "The DFT code and BoltzTraP2 26.3.1", "known_error": "In our tests on 28 metals, its plasma frequencies missed the measured ones by 13% in the median and were mostly too high, most of all in the magnets Fe and FeSn, at 1.7 and 2.6 times the measured."}, "notes": ["BoltzTraP2 interpolated the bands from 1353 irreducible k-points. The sums over the Fermi surface are at 300 K, without spin–orbit coupling. The plasma frequency is Drude's, unscreened. All electrons are taken to have one mean free path λ, which isn't calculated. Correlations that make electrons heavier are left out."], "structure": {"cell": {"a": 9.04, "c": 13.242}, "sites": [["La", "3a", 0, 0, 0], ["La", "3a", 0, 0, 0.3231], ["Au", "3a", 0, 0, 0.5608], ["Zn", "3a", 0, 0, 0.7632], ["Zn", "9b", 0.1636, 0.8364, 0.1511], ["Zn", "9b", 0.1677, 0.8323, 0.4946], ["Zn", "9b", 0.169, 0.831, 0.8396], ["Zn", "18c", 0.0448, 0.378, 0.3279]], "relaxed_in": "r²SCAN", "starting_structure": "a guess, made by putting other elements into a known structure and scaling its cell"}, "values": {"plasma_frequency_eV": 3.5, "rms_fermi_velocity_1e5_m_per_s": 5.24, "resistivity_times_mean_free_path_1e-16_ohm_m2": 22.9, "lowest_plasma_frequency_eV": 3.39, "highest_plasma_frequency_eV": 3.55, "resistivity_times_mean_free_path_along_best_axis_1e-16_ohm_m2": 21.7, "resistivity_times_mean_free_path_along_worst_axis_1e-16_ohm_m2": 25.8}, "ground_state": {"method": "r²SCAN", "program": "dft", "energy_above_hull_meV_per_atom": 5, "magnetic_order": "none"}, "notes_on_the_results": {"notes": ["The plasma frequency is 3.55 eV in the ab plane and 3.39 along c, with a root mean square of 3.50. On their own k-mesh, these sums have 0.28 states per eV and atom at the Fermi level.", "The resistivity times λ is 21.7 × 10⁻¹⁶ Ω m² in the ab plane and 25.8 along c, with a harmonic mean of 22.9."]}, "run_times": {"this_property": ["r²SCAN single point with band energies, 9 runs (19 atoms, 175 k-points): from 16 s (bands at 85 k-points) to 8.1 min (bands at 1,353 k-points) on 16 vCPUs, summing to 18 min.", "BoltzTraP2, band interpolation and Boltzmann transport, 5 runs (19 atoms, 6 bands): from 4 s (35 irreducible k-points) to 16 s (1,353 irreducible k-points) on 4 vCPUs (AMD EPYC), summing to 36 s.", "Together these used 4.8 vCPU-hours."]}}